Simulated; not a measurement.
{"formula": "La4Pt3Cu", "space_group": "Pm", "property": "orbital make-up of the electronic states", "method": {"name": "r²SCAN, with Löwdin's projections of the states", "program": "our DFT code", "known_error": "In our tests on 61 crystals, our DFT code and VASP agreed within 0.05 eV on a centre and 1 point on a share nine times in ten, but another choice of orbitals often changes a share by 10 to 60% of itself, and typically moves a centre by 0.1 eV, or by 0.3 for an early metal's d and 0.7 for a metal's p."}, "notes": ["Our DFT code projects the states on free atoms' orbitals, made orthogonal by Löwdin's method, and our own script averages over energy, so counts and shares are approximate.", "A shell's centre is the mean energy of the middle 80% of its filled states, over all its element's atoms, and its marks are the means around their 10% and 90% points. Its count includes its share of the bonds, so a formally empty shell has one too.", "Energies are from the Fermi level, and states are counted down to −12 eV, or −17 for La 5d. A shell may have gaps between its marks, so its centre is a mean and needn't be a level. Weight in a distant band can pull a mark far out, and the centre too.", "Densities of states are of both spins, and are converged to about 5%, except beside narrow peaks and in dips. Those at the Fermi level are averaged over about 0.1 eV, so beside a steep edge they take in its tail.", "The rest of the states lies in shells that aren't named, such as most elements' outer s, or in no orbital, as between the atoms. Most metals' empty p shells aren't projected on, so their neighbours' counts and shares take in part of that weight.", "The d shell of La is wide enough to take in part of the neighbours' states, so its weight in the filled states and at the Fermi level can be too high.", "The f shell of La is empty in the free atom, so its count is mixed in from other states, and its weight in the filled states and at the Fermi level depends much on the projection.", "These states are calculated without spin–orbit coupling, which would split Pt 5d."], "values": {"filled_shells": {"La 5d": {"electrons_per_atom": 2.1, "centre_eV": -2.43, "lower_mark_eV": -4.7, "upper_mark_eV": -0.3}, "La 4f": {"electrons_per_atom": 0.2, "centre_eV": -2.42, "lower_mark_eV": -4.1, "upper_mark_eV": -0.3}, "Pt 5d": {"electrons_per_atom": 8.9, "centre_eV": -3.44, "lower_mark_eV": -4.3, "upper_mark_eV": -2.5}, "Cu 3d": {"electrons_per_atom": 9.7, "centre_eV": -3.09, "lower_mark_eV": -3.9, "upper_mark_eV": -2.5}}, "states_at_the_fermi_level_per_eV_per_atom": 0.82, "mean_states_per_eV_per_atom_in_ranges_from_the_fermi_level": {"−1.5 to 0 eV": 0.42, "−0.3 to 0 eV": 0.61, "0 to 0.3 eV": 0.79, "0 to 1.5 eV": 1.03}, "shares_at_the_fermi_level_percent": {"La 5d": 66, "La 4f": 6, "Pt 5d": 6, "Cu 3d": 1, "the rest": 21}, "states_at_the_fermi_level_per_eV_per_atom_of_its_element": {"La 5d": 1.08, "La 4f": 0.1, "Pt 5d": 0.14, "Cu 3d": 0.075}}, "structure": {"cell": {"a": 5.794, "b": 4.615, "c": 7.559, "beta": 90.7}, "sites": [["La", "1a", 0, 0, 0], ["La", "1a", 0.2241, 0, 0.4879], ["La", "1b", 0.4957, 0.5, 0.8669], ["La", "1b", 0.709, 0.5, 0.3596], ["Pt", "1a", 0.5174, 0, 0.1283], ["Pt", "1a", 0.7325, 0, 0.6417], ["Pt", "1b", 0.1897, 0.5, 0.2286], ["Cu", "1b", 0.982, 0.5, 0.7131]], "relaxed_in": "r²SCAN", "starting_structure": "a guess, made by putting other elements into another crystal's structure, and relaxing or resizing it with learned potentials"}, "ground_state": {"method": "r²SCAN", "program": "our DFT code", "energy_above_hull_meV_per_atom": 3, "magnetic_order": "none"}, "notes_on_the_results": {"notes": ["Within 1.5 eV of the Fermi level the density of states, per eV and atom and averaged over about 0.1 eV, is highest (1.54) at +1.30 eV. Within 1.5 eV of the Fermi level it is lowest (0.038) at −1.40 eV."]}, "run_times": {"this_property": ["Our DFT code, r²SCAN single point with density of states (8 atoms, 240 k-points, 1,512-point k-mesh for the density of states): 54 s on 16 vCPUs (AMD EPYC)."]}}